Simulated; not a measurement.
{"material": "F-43m ScPtSb(110) on P-4m2 Si₃Ge(112) [diamond structure (110)]", "family": "junctions of semiconductors and insulators", "design": {"substrate": "Si3Ge", "film": "ScPtSb", "fit": 1}, "method": "One abrupt interface between two stoichiometric slabs in vacuum, at 0 K, with the film strained to the substrate. Indices are on the axes of each space group's standard setting. Each crystal was relaxed beforehand in r²SCAN+rVV10 in VASP. The learned potential PET-MAD ranked its faces and endings, and with D3 chose the arrangement, and but for magnetic metals and some other magnets set the film's thinning and inner displacements and each slab's far face, which DFT holds as they are. r²SCAN+rVV10 in our DFT code (PAW, 480 eV, dipole correction) relaxed up to 6 Å on each side of the interface, and the same atoms of each slab alone, for up to three pairs of endings. The values are those of the pair with the highest work of separation less the cost of its two cuts, which is the potential's less what the bare slabs gain in DFT. Band edges are those of the unstrained bulk crystals in HSE06, plus any spin–orbit shift from r²SCAN in VASP, lined up by the atoms' potentials in each slab's middle, and followed to the interface along any field there.", "check_against_measurements": {"summary": "The valence offsets were compared with published measurements on 103 pairs, whatever face was measured, and the conduction offsets on 40, many of them derived from measured gaps. They were 0.91 and 0.93 eV off (root mean square). Half of the valence offsets were within 0.38 eV, but 19 missed by over 1 eV, and the worst by 3.9 eV. Sorted afterwards, those with a face that is said to be made neutral by a partly filled plane, or with a warning of a field, did no better than predicting no change, and those with a gap of over 6 eV were about 1.2 eV off. The work and the dipole are unchecked. About a fifth of the library was added after this comparison: most of its magnets, ordered alloys and semimetals, every crystal of over 24 atoms, and those with Pr, Nd or a noble gas.", "properties": {"valence offset": {"bar": "missed, with a mean error in a change of 0.92 eV, against a bar of 0.35 and 1.76 for predicting no change", "least_change_taken_as_resolved": "0.95 eV"}, "conduction offset": {"bar": "missed, with a mean error in a change of 0.70 eV, against a bar of 0.35 and 1.42 for predicting no change", "least_change_taken_as_resolved": "0.95 eV"}}}, "known_limit": "Our DFT code often warns that a k-mesh, which is shifted off Γ, lacks the crystal's symmetry. For 107 bulk crystals with that warning, the HSE06 gaps were within 0.1 eV of VASP's. Its effect on the slabs is untested.", "warnings": ["Si₃Ge is a small ordered cell, which stands for a crystal whose mixed atoms are usually disordered. Its gap and band edges may differ from a random one's by a few tenths of an eV.", "Nothing tests how far the two crystals would react in time, or whether this interface could be grown. Other faces, endings or oxygen contents can give very different values."], "caution": "Some of these results are doubtful; see the notes after them.", "substrate": {"formula": "Si3Ge", "space_group": "P-4m2", "lattice_lengths_A": [3.868, 3.868, 5.496], "face": "(112)", "cells_in_the_ending": 1, "outer_planes_before_relaxing": "Si₃Ge, Si₃Ge at 2.0 Å", "on_the_relaxed_bare_face": "each element's outermost atom lies at a depth of 0.0 Å for Ge and 0.3 Å for Si", "hse06_gap_eV": 0.82, "r2scan_rvv10_gap_without_spin_orbit_coupling_eV": 0.47, "spin_orbit_coupling_included": true, "bare_ionisation_energy_eV": 5.23, "bare_electron_affinity_eV": 4.41}, "film": {"formula": "ScPtSb", "space_group": "F-43m", "lattice_lengths_A": [6.338, 6.338, 6.338], "face": "(110)", "cells_in_the_ending": 1, "outer_planes_before_relaxing": "ScPtSb, ScPtSb at 2.2 Å", "on_the_relaxed_bare_face": "each element's outermost atom lies at a depth of 0.0 Å for Sb, 0.3 Å for Sc and 0.4 Å for Pt", "note": "The lattice lengths are the unstrained crystal's, and the bare levels the strained film's.", "hse06_gap_eV": 0.78, "r2scan_rvv10_gap_without_spin_orbit_coupling_eV": 0.75, "spin_orbit_coupling_included": true, "bare_ionisation_energy_eV": 3.99, "bare_electron_affinity_eV": 3.22}, "fit": "3 cells of ScPtSb(110) on 2 of Si₃Ge(112), with [1-1-2] along [11-1], in 84.8 Å² and 194 atoms; the film is strained by −0.1% and −0.4% in the plane and +0.3% along its normal", "values": {"valence_offset_eV": 0.48, "conduction_offset_eV": 0.43, "work_of_separation_J_per_m2": 2.0, "shortest_distance_across_A": 2.36, "interface_dipole_eV": -0.76, "alignment": "staggered (type II), with the lower conduction edge in Si₃Ge and the higher valence edge in ScPtSb"}, "standard_errors": {}, "definitions": {"valence_offset_eV": "The film's valence edge less the substrate's.", "conduction_offset_eV": "The film's conduction edge less the substrate's.", "work_of_separation_J_per_m2": "The energy to part the interface into two relaxed slabs, with the film still strained.", "shortest_distance_across_A": "The shortest distance between an atom of the substrate and one of the film.", "interface_dipole_eV": "How far joining raises the film's levels against the substrate's, from where a common vacuum level puts them."}, "search": ["the learned potential PET-MAD, with D3's dispersion, relaxed 32 placings, and has a work of separation of 2.04 J/m² for this one", "Si₃Ge ends, before relaxing and in one cell of its face, in Si₃Ge, Si₃Ge at 2.0 Å", "ScPtSb ends, before relaxing and in one cell of its face, in ScPtSb, ScPtSb at 2.2 Å", "Si₃Ge's indices are on its ordered cell's axes, and its (112) is the (110) face of its parent diamond structure", "the far face of Si₃Ge, away from the interface, is capped with hydrogen, which the count of atoms includes"], "other_endings": [], "bonding": "shortest distance across 2.36 Å (Pt–Si, the film's atom first); contacts within 1.17 times their covalent radii and 0.7 Å of both atoms' shortest: Pt–Si 3.5 per nm² at 2.36–2.51 Å, Sc–Ge 2.4 per nm² at 2.62–3.07 Å, Pt–Ge 1.2 per nm² at 2.64 Å, Sb–Ge 1.2 per nm² at 2.71 Å, Sb–Si 2.4 per nm² at 2.71–2.84 Å, Sc–Si 4.7 per nm² at 2.85–2.97 Å", "structure": {"cell_A": [[0.0, 7.754, 0.0], [-10.941, 0.0, 0.0], [0.0, 0.0, 60.48]], "symbols": "Si Ge Si Si Si Ge Si Si Si Ge Si Si Si Ge Si Si Si Ge Si Si Si Ge Si Si Si Ge Si Si Si Ge Si Si Si Ge Si Si Si Ge Si Si Si Ge Si Si Si Ge Si Si H H H H Si Ge Si Si Si Ge Si Si Si Ge Si Si Si Ge Si Si Si Ge Si Si Si Ge Si Si Si Ge Si Si Si Ge Si Si Si Ge Si Si Si Ge Si Si Si Ge Si Si Si Ge Si Si H H H H Sc Pt Sb Sc Pt Sb Sc Pt Sb Sc Pt Sb Sc Pt Sb Sc Pt Sb Sc Pt Sb Sc Pt Sb Sc Pt Sb Sc Pt Sb Sc Pt Sb Sc Pt Sb Sc Pt Sb Sc Pt Sb Sc Pt Sb Sc Pt Sb Sc Pt Sb Sc Pt Sb Sc Pt Sb Sc Pt Sb Sc Pt Sb Sc Pt Sb Sc Pt Sb Sc Pt Sb Sc Pt Sb Sc Pt Sb Sc Pt Sb Sc Pt Sb Sc Pt Sb Sc Pt Sb", "substrate_atoms": 104, "positions_from_the_learned_potential_A": [[-4.06, 3.8, 8.89], [-2.75, 5.78, 8.91], [-2.75, 1.87, 8.93], [-4.12, 7.72, 8.93], [-1.36, 1.85, 10.81], [-5.46, 3.82, 10.82], [-5.47, 7.69, 10.84], [-1.37, 5.77, 10.85], [-4.1, 7.66, 12.75], [-2.74, 1.87, 12.77], [-2.73, 5.75, 12.77], [-4.1, 3.84, 12.79], [-1.37, 5.72, 14.68], [-5.47, 7.68, 14.7], [-5.47, 3.8, 14.7], [-1.37, 1.89, 14.72], [-4.1, 3.79, 16.62], [-2.74, 5.75, 16.64], [-2.74, 1.88, 16.64], [-4.1, 7.71, 16.66], [-1.37, 1.86, 18.56], [-5.47, 3.82, 18.58], [-5.47, 7.7, 18.58], [-1.37, 5.78, 18.6], [-4.1, 7.69, 20.5], [-2.74, 1.89, 20.52], [-2.74, 5.77, 20.52], [-4.1, 3.85, 20.54], [-1.37, 5.76, 22.44], [-5.47, 7.72, 22.46], [-5.47, 3.84, 22.46], [-1.37, 1.92, 22.48], [-4.1, 3.83, 24.38], [-2.74, 5.79, 24.4], [-2.74, 1.91, 24.4], [-4.1, 7.75, 24.41], [-1.31, 1.85, 26.29], [-5.52, 3.85, 26.32], [-5.57, 0.01, 26.26], [-1.28, 5.78, 26.29], [-4.08, 7.7, 28.03], [-2.7, 1.9, 28.2], [-2.8, 5.79, 28.02], [-4.05, 3.83, 28.19], [-1.84, 6.15, 30.07], [-5.12, 7.37, 30.11], [-5.24, 3.5, 30.15], [-1.59, 2.25, 30.3], [-4.94, 3.8, 7.69], [-1.85, 5.8, 7.67], [-1.89, 1.84, 7.7], [-4.99, 7.72, 7.71], [-9.53, 3.8, 8.89], [-8.22, 5.78, 8.91], [-8.22, 1.87, 8.93], [-9.59, 7.72, 8.93], [-6.83, 1.85, 10.81], [-10.94, 3.82, 10.82], [-0.0, 7.69, 10.84], [-6.84, 5.77, 10.85], [-9.57, 7.66, 12.75], [-8.21, 1.87, 12.77], [-8.2, 5.75, 12.77], [-9.57, 3.84, 12.79], [-6.84, 5.72, 14.68], [0.0, 7.68, 14.7], [0.0, 3.8, 14.7], [-6.84, 1.89, 14.72], [-9.57, 3.79, 16.62], [-8.21, 5.75, 16.64], [-8.21, 1.88, 16.64], [-9.57, 7.71, 16.66], [-6.84, 1.86, 18.56], [0.0, 3.82, 18.58], [0.0, 7.7, 18.58], [-6.84, 5.78, 18.6], [-9.57, 7.69, 20.5], [-8.21, 1.89, 20.52], [-8.21, 5.77, 20.52], [-9.57, 3.85, 20.54], [-6.84, 5.76, 22.44], [0.0, 7.72, 22.46], [0.0, 3.84, 22.46], [-6.84, 1.92, 22.48], [-9.57, 3.83, 24.38], [-8.21, 5.79, 24.4], [-8.21, 1.91, 24.4], [-9.57, 7.75, 24.41], [-6.92, 1.92, 26.35], [-10.88, 3.81, 26.37], [-10.87, 7.7, 26.37], [-6.88, 5.82, 26.4], [-9.54, 7.69, 28.36], [-8.21, 1.9, 28.4], [-8.17, 5.74, 28.4], [-9.63, 3.91, 28.43], [-6.64, 5.42, 30.23], [-0.24, 0.23, 30.13], [-0.25, 4.2, 30.23], [-6.67, 1.64, 30.27], [-10.41, 3.8, 7.69], [-7.32, 5.8, 7.67], [-7.36, 1.84, 7.7], [-10.46, 7.72, 7.71], [-6.03, 3.34, 52.53], [-6.94, 5.93, 52.45], [-4.19, 5.95, 52.81], [-6.07, 7.17, 50.39], [-6.98, 1.99, 50.38], [-7.9, 4.56, 50.37], [-6.08, 3.28, 48.14], [-6.99, 5.86, 48.14], [-4.25, 5.87, 48.14], [-6.08, 7.15, 45.89], [-6.99, 1.98, 45.89], [-7.9, 4.57, 45.89], [-6.08, 3.28, 43.64], [-6.99, 5.86, 43.64], [-4.25, 5.87, 43.64], [-6.08, 7.15, 41.39], [-6.99, 1.98, 41.39], [-7.9, 4.57, 41.39], [-6.08, 3.28, 39.14], [-6.99, 5.86, 39.15], [-4.25, 5.87, 39.14], [-6.06, 7.17, 36.92], [-6.97, 2.0, 36.93], [-7.89, 4.57, 36.92], [-6.08, 3.3, 34.7], [-6.96, 5.88, 34.71], [-4.2, 5.89, 34.52], [-6.09, 7.25, 32.53], [-7.16, 1.98, 32.54], [-7.88, 4.6, 32.46], [-2.38, 0.76, 52.53], [-3.29, 3.35, 52.45], [-0.54, 3.36, 52.81], [-2.42, 4.58, 50.39], [-3.33, 7.16, 50.38], [-4.26, 1.97, 50.37], [-2.43, 0.69, 48.14], [-3.34, 3.28, 48.14], [-0.6, 3.28, 48.14], [-2.43, 4.57, 45.89], [-3.34, 7.15, 45.89], [-4.25, 1.99, 45.89], [-2.43, 0.69, 43.64], [-3.34, 3.28, 43.64], [-0.6, 3.28, 43.64], [-2.43, 4.57, 41.39], [-3.34, 7.15, 41.39], [-4.25, 1.99, 41.39], [-2.43, 0.69, 39.14], [-3.34, 3.28, 39.15], [-0.6, 3.28, 39.14], [-2.45, 4.57, 36.88], [-3.35, 7.15, 36.86], [-4.23, 2.0, 36.87], [-2.48, 0.66, 34.57], [-3.34, 3.28, 34.58], [-0.6, 3.28, 34.69], [-2.35, 4.33, 32.2], [-3.25, 6.99, 31.94], [-4.27, 2.03, 32.36], [-9.68, 5.92, 52.53], [-10.59, 0.76, 52.45], [-7.84, 0.78, 52.81], [-9.71, 2.0, 50.39], [-10.62, 4.58, 50.38], [-0.61, 7.14, 50.37], [-9.72, 5.86, 48.14], [-10.64, 0.69, 48.14], [-7.9, 0.7, 48.14], [-9.72, 1.98, 45.89], [-10.64, 4.57, 45.89], [-0.6, 7.16, 45.89], [-9.72, 5.86, 43.64], [-10.64, 0.69, 43.64], [-7.9, 0.7, 43.64], [-9.72, 1.98, 41.39], [-10.64, 4.57, 41.39], [-0.6, 7.16, 41.39], [-9.72, 5.86, 39.14], [-10.64, 0.69, 39.15], [-7.9, 0.7, 39.14], [-9.72, 2.0, 36.94], [-10.64, 4.58, 36.93], [-0.62, 7.16, 36.91], [-9.67, 5.87, 34.76], [-10.66, 0.73, 34.7], [-7.93, 0.71, 34.74], [-9.84, 1.95, 32.33], [-10.56, 4.49, 32.52], [-0.56, 7.03, 32.64]], "relaxed_positions_A": [[-4.06, 3.8, 8.89], [-2.75, 5.78, 8.91], [-2.75, 1.87, 8.93], [-4.12, 7.72, 8.93], [-1.36, 1.85, 10.81], [-5.46, 3.82, 10.82], [-5.47, 7.69, 10.84], [-1.37, 5.77, 10.85], [-4.1, 7.66, 12.75], [-2.74, 1.87, 12.77], [-2.73, 5.75, 12.77], [-4.1, 3.84, 12.79], [-1.37, 5.72, 14.68], [-5.47, 7.68, 14.7], [-5.47, 3.8, 14.7], [-1.37, 1.89, 14.72], [-4.1, 3.79, 16.62], [-2.74, 5.75, 16.64], [-2.74, 1.88, 16.64], [-4.1, 7.71, 16.66], [-1.37, 1.86, 18.56], [-5.47, 3.82, 18.58], [-5.47, 7.7, 18.58], [-1.37, 5.78, 18.6], [-4.1, 7.69, 20.5], [-2.74, 1.89, 20.52], [-2.74, 5.77, 20.52], [-4.1, 3.85, 20.54], [-1.37, 5.76, 22.44], [-5.47, 7.72, 22.46], [-5.47, 3.84, 22.46], [-1.37, 1.92, 22.48], [-4.1, 3.83, 24.38], [-2.74, 5.79, 24.4], [-2.74, 1.91, 24.4], [-4.1, 7.75, 24.41], [-1.31, 1.85, 26.3], [-5.52, 3.85, 26.32], [-5.57, 0.02, 26.27], [-1.29, 5.77, 26.29], [-4.08, 7.71, 28.03], [-2.68, 1.9, 28.23], [-2.8, 5.8, 28.04], [-4.05, 3.83, 28.19], [-1.83, 6.16, 30.09], [-5.09, 7.35, 30.13], [-5.28, 3.47, 30.14], [-1.55, 2.28, 30.32], [-4.94, 3.8, 7.69], [-1.85, 5.8, 7.67], [-1.89, 1.84, 7.7], [-4.99, 7.72, 7.71], [-9.53, 3.8, 8.89], [-8.22, 5.78, 8.91], [-8.22, 1.87, 8.93], [-9.59, 7.72, 8.93], [-6.83, 1.85, 10.81], [-10.94, 3.82, 10.82], [-0.0, 7.69, 10.84], [-6.84, 5.77, 10.85], [-9.57, 7.66, 12.75], [-8.21, 1.87, 12.77], [-8.2, 5.75, 12.77], [-9.57, 3.84, 12.79], [-6.84, 5.72, 14.68], [0.0, 7.68, 14.7], [0.0, 3.8, 14.7], [-6.84, 1.89, 14.72], [-9.57, 3.79, 16.62], [-8.21, 5.75, 16.64], [-8.21, 1.88, 16.64], [-9.57, 7.71, 16.66], [-6.84, 1.86, 18.56], [0.0, 3.82, 18.58], [0.0, 7.7, 18.58], [-6.84, 5.78, 18.6], [-9.57, 7.69, 20.5], [-8.21, 1.89, 20.52], [-8.21, 5.77, 20.52], [-9.57, 3.85, 20.54], [-6.84, 5.76, 22.44], [0.0, 7.72, 22.46], [0.0, 3.84, 22.46], [-6.84, 1.92, 22.48], [-9.57, 3.83, 24.38], [-8.21, 5.79, 24.4], [-8.21, 1.91, 24.4], [-9.57, 7.75, 24.41], [-6.93, 1.93, 26.36], [-10.88, 3.81, 26.37], [-10.88, 7.69, 26.38], [-6.87, 5.82, 26.39], [-9.54, 7.68, 28.37], [-8.22, 1.9, 28.41], [-8.15, 5.74, 28.4], [-9.63, 3.92, 28.43], [-6.64, 5.42, 30.26], [-0.24, 0.23, 30.14], [-0.22, 4.23, 30.25], [-6.71, 1.6, 30.29], [-10.41, 3.8, 7.69], [-7.32, 5.8, 7.67], [-7.36, 1.84, 7.7], [-10.46, 7.72, 7.71], [-6.02, 3.36, 52.55], [-6.92, 5.96, 52.47], [-4.17, 5.97, 52.83], [-6.05, 7.19, 50.41], [-6.96, 2.02, 50.4], [-7.89, 4.58, 50.39], [-6.06, 3.3, 48.16], [-6.97, 5.88, 48.16], [-4.23, 5.89, 48.16], [-6.06, 7.18, 45.91], [-6.97, 2.01, 45.91], [-7.88, 4.6, 45.91], [-6.06, 3.3, 43.66], [-6.97, 5.88, 43.66], [-4.23, 5.89, 43.66], [-6.06, 7.18, 41.41], [-6.97, 2.01, 41.41], [-7.88, 4.6, 41.41], [-6.06, 3.3, 39.17], [-6.97, 5.88, 39.17], [-4.23, 5.89, 39.16], [-6.04, 7.19, 36.93], [-6.96, 2.01, 36.95], [-7.87, 4.59, 36.95], [-6.08, 3.32, 34.71], [-6.94, 5.91, 34.73], [-4.19, 5.89, 34.54], [-6.13, 7.27, 32.53], [-7.2, 1.98, 32.57], [-7.89, 4.6, 32.51], [-2.37, 0.78, 52.55], [-3.28, 3.37, 52.47], [-0.53, 3.39, 52.83], [-2.4, 4.61, 50.41], [-3.31, 7.19, 50.4], [-4.24, 2.0, 50.39], [-2.41, 0.72, 48.16], [-3.33, 3.3, 48.16], [-0.59, 3.31, 48.16], [-2.41, 4.59, 45.91], [-3.33, 7.18, 45.91], [-4.23, 2.01, 45.91], [-2.41, 0.72, 43.66], [-3.33, 3.3, 43.66], [-0.59, 3.31, 43.66], [-2.41, 4.59, 41.41], [-3.33, 7.18, 41.41], [-4.23, 2.01, 41.41], [-2.41, 0.72, 39.17], [-3.33, 3.3, 39.17], [-0.59, 3.31, 39.16], [-2.43, 4.6, 36.89], [-3.32, 7.18, 36.88], [-4.23, 2.02, 36.9], [-2.46, 0.7, 34.57], [-3.32, 3.28, 34.64], [-0.58, 3.29, 34.71], [-2.3, 4.27, 32.21], [-3.26, 6.95, 32.0], [-4.34, 2.05, 32.42], [-9.66, 5.95, 52.55], [-10.57, 0.79, 52.47], [-7.82, 0.8, 52.83], [-9.7, 2.02, 50.41], [-10.61, 4.6, 50.4], [-0.59, 7.17, 50.39], [-9.71, 5.89, 48.16], [-10.62, 0.72, 48.16], [-7.88, 0.72, 48.16], [-9.71, 2.01, 45.91], [-10.62, 4.59, 45.91], [-0.59, 7.18, 45.91], [-9.71, 5.89, 43.66], [-10.62, 0.72, 43.66], [-7.88, 0.72, 43.66], [-9.71, 2.01, 41.41], [-10.62, 4.59, 41.41], [-0.59, 7.18, 41.41], [-9.71, 5.89, 39.17], [-10.62, 0.72, 39.17], [-7.88, 0.72, 39.16], [-9.72, 2.01, 36.95], [-10.63, 4.59, 36.95], [-0.6, 7.18, 36.93], [-9.66, 5.88, 34.77], [-10.67, 0.72, 34.71], [-7.95, 0.73, 34.75], [-9.84, 1.95, 32.3], [-10.55, 4.49, 32.56], [-0.55, 7.0, 32.65]], "largest_force_eV_per_A": 0.023}, "notes_on_the_results": {"warnings": ["Alone, the slab of Si₃Ge has states deep in its gap, as a face that isn't fully reconstructed does. Its bare levels, the dipole and the work may therefore be far from a real surface's, and so may the line-up where the crystals hardly bond."]}, "run_times": ["structure search with the learned potential PET-MAD and D3 (194 atoms): 353 s on 16 vCPUs (AMD EPYC).", "r²SCAN+rVV10 potentials and edges of a bulk crystal in our DFT code, 2 runs (3 to 4 atoms): 4 to 5 s each on 16 vCPUs (AMD EPYC).", "HSE06 band edges of a bulk crystal in our DFT code, 2 runs (3 to 4 atoms): 7 to 10 s each on 16 vCPUs (AMD EPYC).", "r²SCAN+rVV10 relaxation of a slab in our DFT code, 3 runs (90 to 194 atoms): 77 to 339 s each on 16 vCPUs (AMD EPYC).", "r²SCAN+rVV10 single point of a slab in our DFT code, 3 runs (90 to 194 atoms): 31 to 241 s each on 16 vCPUs (AMD EPYC)."]}